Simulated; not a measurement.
{"series": "Thermal ALD on θ-CuAl₂(001) with Al(C2H5)3", "what_changes": "the metal's precursor", "about": "These values are gathered from the members' own records, and the series may have further members that aren't given here. A pair of members is compared in the methods that have both. The methods disagree on it if two put it in opposite orders, each by more than any stated margin, and it's otherwise too close to tell if one is within that margin. Signs are counted likewise. A percentage is null where the mean size is within the margin. Agreement between methods doesn't show that they're right.", "quantities": [{"quantity": "the lowest temperature at which the precursor by itself goes on depositing its metal, or a carbide, nitride, oxide or phosphide of it, in K", "methods_and_checks": ["Our own mean-field simulations of thermal ALD on one face of the film, every 25 °C from 50 to 650 °C, with rate constants from plane-wave DFT: rev-vdW-DF2's structures and vibrations, and each functional's single points. Doses are 10 Pa of the precursor for 2 s and 100 Pa of each co-reactant for 10 s. optB88-vdW is close kin to rev-vdW-DF2, and RPBE has no dispersion, which can give a molecule a false barrier to landing. The model has only the film's own surface and buries free carbon only where a quantity says so, so it can miss the decomposition that ends a real window. It assumes that by-products never return, so that an uphill cycle can run, that a dose of Si or B limits itself, and that just one layer of a compound film can react in a cycle, and mixes freely. It also assumes that H and a co-reactant's own species don't crowd the precursor's, though in DFT's layers they do. Many windows rest on that, so a note gives rev-vdW-DF2's value with shared crowding where it differs. Each cycle has its own list of steps, whose choice can change a carbon-bearing precursor's growth hundreds of times, and decide whether there is any. A full layer can jam, since a step's products need their whole size in it, which can give a false lack of growth. Growth can be very sensitive to those sizes: making one residue 7% smaller cut one cycle's a hundredfold, and giving fragments that differ only in H their own sizes, in place of one, moved some onsets by over 200 K, in several functionals alike. Growth counts as the film's where it's near its composition, the precursor doesn't go on depositing with its residues, and no one foreign solid stays favoured, with over one atom a nm² of its foreign elements on the face, through all the doses (in unlimited growth, the precursor's) of the last cycle, or of most of the last ones where they swing. One usually is after some dose, so a real film may be impure. Growth doesn't count as self-limited where a longer dose of the precursor, or of a co-reactant with Al or Zn, was found to raise the deposit steeply, to several layers. All four functionals put every checked deposition from a halide, a carbonyl or RuO4 too far uphill, by about half of its enthalpy's mean size, so a lack of growth, or etching, may be false even where they agree. This model missed our pass mark against published processes (70% of each outcome right, and temperatures within 50 K, better than guessing their median and 75% in order). So did an earlier version, whose cases guided its changes. It ran at its own doses, on flat faces, and is fitted to no case, but wasn't built blind to any. Growth counted, self-limited or not, at any temperature that the paper tried, unless one foreign solid stayed favoured. The figures are rev-vdW-DF2's. Its new cases are too few for a pass. Of 6 processes that grew the metal, it grew it in 3, but all of those are just old cases with one more dose. In 6 that grew an oxide or a nitride, it grew no metal, but nothing else either. For 7 precursors, its temperatures of decomposition were a mean 219 K from the published ones (42% of the absolute temperature; +162 K with its sign), or 120 K (23%; +40 K) if their carbon can become graphite, against 85 K for guessing their median. Many of the published ones are only upper bounds, and one is disputed. On the old cases, which are no test of the changes, it grew the metal in 19 of the 24 that did (RPBE in 4, and rev-vdW-DF2 in 2 if every adsorbate crowds every other), and wrongly in 3 of the 11 that didn't. It was off by 78 K (16%; +58 K) in 18 lowest reported temperatures of growth, against 47 K for guessing, and by 267 K (50%; +255 K) in 8 of decomposition, or 126 K (24%; +37 K) with graphite, against 86 K. Temperatures outside 50 to 650 °C count as those ends, and without graphite 9 of the 15 precursors didn't decompose below 650 °C. Most of the processes that grew the metal burn the ligands of Ru, Rh or Ir, and none confirms the model's growth from a chloride, or of a silicide or an aluminide. The model also missed our pass mark on published processes for Co, Cu, Ni, Pt, W and four nitrides, with no silicide or aluminide among them. They were listed beforehand, but the model was then changed after runs on closely related cycles, and a few weren't calculated. In rev-vdW-DF2 it grew the metal in 13 of 15 that did (7 if every adsorbate crowds every other, and 4 in RPBE), though two of those were only a Cu precursor's own decomposition. The count stayed at 13 until more of nitrogen's steps were added, which made it 14, but that came after these results had been seen, so the gain is no test. It grew the metal in just 2 of 12 more that had been set aside as poorer tests. It grew a conducting nitride in 2 of 10 that did, and only from 450 °C. Of 28 that gave an oxide, another nitride or nothing, it wrongly grew the conductor in 11 (4 with that crowding), and nothing in 14. With O₂ or O₃ as the only co-reactant, all 12 processes of Co, Cu, Ni and W really gave oxides, but it gave the metal in 7. It was off by a mean 122 K (23% of the absolute temperature; +89 K with its sign) in 11 lowest reported temperatures of growth, most of all on the nitrides, against 79 K for guessing their median. In 11 temperatures of decomposition, many only bounds and none on Cu or Ni, it was off by 264 K (51%; +264 K), or 135 K (26%; +84 K) with graphite, against 66 K. Those figures count as 650 °C the 2 that didn't grow below that, and the 7 that didn't decompose (1 with graphite)."], "members": [{"member": "Cu(P(CH3)3)(acac)", "note": "No temperature can be given in rev-vdW-DF2, r²SCAN+rVV10, optB88-vdW and RPBE. As the precursor lands, a ligand already lets go of much of its hold on the metal, so its binding includes that, and its first barriers aren't those of the whole molecule. Whether a search finds such a form is partly chance, and can make similar precursors' binding differ by over 2 eV. The precursor's carbon has no sink in the model's main runs, so any that stays shuts the face, and limits the growth by assumption. A lack of deposition by the precursor alone, or a window's upper end, is therefore no sign that it's stable. In the other limit, if its carbon can also become graphite with no barrier, which may be too easy, the precursor alone still stops up to 650 °C in rev-vdW-DF2. Other residues, or fragments that don't reach bare C, can still shut the face, so that is no sign of stability either. Near or below the simulated amounts of O*, DFT's layers rebuild the face or react, so their saturation is unsure, and a real face may go on reacting."}, {"member": "Cu(P(CH3)3)Cp", "note": "No temperature can be given in rev-vdW-DF2, r²SCAN+rVV10, optB88-vdW and RPBE. As the precursor lands, a ligand already lets go of much of its hold on the metal, so its binding includes that, and its first barriers aren't those of the whole molecule. Whether a search finds such a form is partly chance, and can make similar precursors' binding differ by over 2 eV. The precursor's carbon has no sink in the model's main runs, so any that stays shuts the face, and limits the growth by assumption. A lack of deposition by the precursor alone, or a window's upper end, is therefore no sign that it's stable. In the other limit, if its carbon can also become graphite with no barrier, which may be too easy, the precursor alone first goes on depositing at 325 °C in rev-vdW-DF2. Only bare C atoms and chains become graphite, so any other fragments can jam the face, and delay that by over 100 K. Near or below the simulated amounts of Cu* and C2H5*, DFT's layers rebuild the face or react, so their saturation is unsure, and a real face may go on reacting."}, {"member": "Cu(acac)2", "note": "No temperature can be given in rev-vdW-DF2, r²SCAN+rVV10, optB88-vdW and RPBE. As the precursor lands, a ligand already lets go of much of its hold on the metal, so its binding includes that, and its first barriers aren't those of the whole molecule. Whether a search finds such a form is partly chance, and can make similar precursors' binding differ by over 2 eV. The precursor's carbon has no sink in the model's main runs, so any that stays shuts the face, and limits the growth by assumption. A lack of deposition by the precursor alone, or a window's upper end, is therefore no sign that it's stable. In the other limit, if its carbon can also become graphite with no barrier, which may be too easy, the precursor alone still stops up to 650 °C in rev-vdW-DF2. Other residues, or fragments that don't reach bare C, can still shut the face, so that is no sign of stability either. Near or below the simulated amounts of O*, DFT's layers rebuild the face or react, so their saturation is unsure, and a real face may go on reacting."}, {"member": "Cu(dmap)2", "note": "No temperature can be given in rev-vdW-DF2, r²SCAN+rVV10, optB88-vdW and RPBE. As the precursor lands, a ligand already lets go of much of its hold on the metal, so its binding includes that, and its first barriers aren't those of the whole molecule. Whether a search finds such a form is partly chance, and can make similar precursors' binding differ by over 2 eV. The precursor's carbon has no sink in the model's main runs, so any that stays shuts the face, and limits the growth by assumption. A lack of deposition by the precursor alone, or a window's upper end, is therefore no sign that it's stable. In the other limit, if its carbon can also become graphite with no barrier, which may be too easy, the precursor alone still stops up to 650 °C in rev-vdW-DF2. Other residues, or fragments that don't reach bare C, can still shut the face, so that is no sign of stability either. Near or below the simulated amounts of Cu*, dmap* and O*, DFT's layers rebuild the face or react, so their saturation is unsure, and a real face may go on reacting."}, {"member": "Cu(hfac)(cod)", "note": "No temperature can be given in rev-vdW-DF2, r²SCAN+rVV10, optB88-vdW and RPBE. As the precursor lands, a ligand already lets go of much of its hold on the metal, so its binding includes that, and its first barriers aren't those of the whole molecule. Whether a search finds such a form is partly chance, and can make similar precursors' binding differ by over 2 eV. The precursor's carbon has no sink in the model's main runs, so any that stays shuts the face, and limits the growth by assumption. A lack of deposition by the precursor alone, or a window's upper end, is therefore no sign that it's stable. In the other limit, if its carbon can also become graphite with no barrier, which may be too easy, the precursor alone still stops up to 650 °C in rev-vdW-DF2. Other residues, or fragments that don't reach bare C, can still shut the face, so that is no sign of stability either. Near or below the simulated amounts of F*, DFT's layers rebuild the face or react, so their saturation is unsure, and a real face may go on reacting."}, {"member": "Cu(hfac)(vtms)", "note": "No temperature can be given in rev-vdW-DF2, r²SCAN+rVV10, optB88-vdW and RPBE. The precursor's carbon has no sink in the model's main runs, so any that stays shuts the face, and limits the growth by assumption. A lack of deposition by the precursor alone, or a window's upper end, is therefore no sign that it's stable. In the other limit, if its carbon can also become graphite with no barrier, which may be too easy, the precursor alone still stops up to 650 °C in rev-vdW-DF2. Other residues, or fragments that don't reach bare C, can still shut the face, so that is no sign of stability either. Near or below the simulated amounts of F*, DFT's layers rebuild the face or react, so their saturation is unsure, and a real face may go on reacting."}, {"member": "Cu(hfac)2", "note": "No temperature can be given in rev-vdW-DF2, r²SCAN+rVV10, optB88-vdW and RPBE. As the precursor lands, a ligand already lets go of much of its hold on the metal, so its binding includes that, and its first barriers aren't those of the whole molecule. Whether a search finds such a form is partly chance, and can make similar precursors' binding differ by over 2 eV. The precursor's carbon has no sink in the model's main runs, so any that stays shuts the face, and limits the growth by assumption. A lack of deposition by the precursor alone, or a window's upper end, is therefore no sign that it's stable. In the other limit, if its carbon can also become graphite with no barrier, which may be too easy, the precursor alone still stops up to 650 °C in rev-vdW-DF2. Other residues, or fragments that don't reach bare C, can still shut the face, so that is no sign of stability either. Near or below the simulated amounts of F*, DFT's layers rebuild the face or react, so their saturation is unsure, and a real face may go on reacting."}, {"member": "[Cu(Me-amd)]2", "note": "No temperature can be given in RPBE. With shared crowding, none. Any metal from the precursor by itself grows at this compound face's rates, though it would soon cover the face, so such growth may be false. As the precursor lands, a ligand already lets go of much of its hold on the metal, so its binding includes that, and its first barriers aren't those of the whole molecule. Whether a search finds such a form is partly chance, and can make similar precursors' binding differ by over 2 eV. The precursor's carbon has no sink in the model's main runs, so any that stays shuts the face, and limits the growth by assumption. A lack of deposition by the precursor alone, or a window's upper end, is therefore no sign that it's stable. In the other limit, if its carbon can also become graphite with no barrier, which may be too easy, the precursor alone first goes on depositing at 625 °C in rev-vdW-DF2. Only bare C atoms and chains become graphite, so any other fragments can jam the face, and delay that by over 100 K. Near or below the simulated amounts of Cu* and N*, DFT's layers rebuild the face or react, so their saturation is unsure, and a real face may go on reacting.", "rev-vdW-DF2": 848.0, "r²SCAN+rVV10": 923.0, "optB88-vdW": 873.0}, {"member": "[Cu(iPr-amd)]2", "note": "No temperature can be given in rev-vdW-DF2, r²SCAN+rVV10, optB88-vdW and RPBE. As the precursor lands, a ligand already lets go of much of its hold on the metal, so its binding includes that, and its first barriers aren't those of the whole molecule. Whether a search finds such a form is partly chance, and can make similar precursors' binding differ by over 2 eV. The precursor's carbon has no sink in the model's main runs, so any that stays shuts the face, and limits the growth by assumption. A lack of deposition by the precursor alone, or a window's upper end, is therefore no sign that it's stable. In the other limit, if its carbon can also become graphite with no barrier, which may be too easy, the precursor alone still stops up to 650 °C in rev-vdW-DF2. Other residues, or fragments that don't reach bare C, can still shut the face, so that is no sign of stability either. Near or below the simulated amounts of N*, DFT's layers rebuild the face or react, so their saturation is unsure, and a real face may go on reacting."}, {"member": "[CuCl]3", "note": "None up to 923 K in RPBE. For this halide the functionals may err downhill. rev-vdW-DF2's enthalpy of 1/4 [CuCl]4(g) → Cu(s) + 1/2 Cl2(g) at 25 °C is 0.72 eV, 28% under ωB97M-V's 1.00 (which uses the metal's measured sublimation), and optB88-vdW's is near it. So their growth, above all by the precursor alone, may be false or begin too cold. Any metal from the precursor by itself grows at this compound face's rates, though it would soon cover the face, so such growth may be false. In rev-vdW-DF2 CuCl's dose is over 10,000 times its vapour pressure at 50 °C, so it would probably just condense there. The model doesn't let it, so any growth there may be false. Near or below the simulated amounts of Cu* and Cl*, DFT's layers rebuild the face or react, so their saturation is unsure, and a real face may go on reacting.", "rev-vdW-DF2": 748.0, "r²SCAN+rVV10": 798.0, "optB88-vdW": 798.0}, {"member": "[CuI]3", "note": "For this halide the functionals may err downhill. rev-vdW-DF2's enthalpy of 1/4 [CuI]4(g) → Cu(s) + 1/2 I2(g) at 25 °C is 0.16 eV, 62% under ωB97M-V's 0.42 (which uses the metal's measured sublimation), and optB88-vdW's is near it. So their growth, above all by the precursor alone, may be false or begin too cold. Any metal from the precursor by itself grows at this compound face's rates, though it would soon cover the face, so such growth may be false. In RPBE the equations couldn't be integrated at some temperatures up to 400 °C, which count as giving no growth. In rev-vdW-DF2 CuI's dose is over 10,000 times its vapour pressure at 50 to 175 °C, so it would probably just condense there. The model doesn't let it, so any growth there may be false. Near or below the simulated amounts of Cu*, DFT's layers rebuild the face or react, so their saturation is unsure, and a real face may go on reacting.", "rev-vdW-DF2": 398.0, "r²SCAN+rVV10": 498.0, "optB88-vdW": 398.0, "RPBE": 498.0}], "agreement": {"margin": 25.0, "all methods but RPBE": {"on_each_member's_sign": {"agree": 3, "disagree": 0}, "on_each_pair's_order": {"agree": 3, "disagree": 0}}, "all methods": {"on_each_member's_sign": {"agree": 3, "disagree": 0}, "on_each_pair's_order": {"agree": 3, "disagree": 0}}, "r²SCAN+rVV10 against rev-vdW-DF2": {"on_each_member's_sign": {"agree": 3, "disagree": 0}, "on_each_pair's_order": {"agree": 3, "disagree": 0}, "mean_difference": 75.0, "mean_absolute_difference_as_percent_of_the_mean_size": 11.3, "mean_absolute_difference_in_changes_between_members_as_percent_of_their_mean_size": 11.1}, "optB88-vdW against rev-vdW-DF2": {"on_each_member's_sign": {"agree": 3, "disagree": 0}, "on_each_pair's_order": {"agree": 3, "disagree": 0}, "mean_difference": 25.0, "mean_absolute_difference_as_percent_of_the_mean_size": 3.8, "mean_absolute_difference_in_changes_between_members_as_percent_of_their_mean_size": 11.1}}}, {"quantity": "the lowest temperature at which one dose of the precursor by itself leaves a C atom a nm² in broken ligands, in K", "methods_and_checks": ["Our own mean-field simulations of thermal ALD on one face of the film, every 25 °C from 50 to 650 °C, with rate constants from plane-wave DFT: rev-vdW-DF2's structures and vibrations, and each functional's single points. Doses are 10 Pa of the precursor for 2 s and 100 Pa of each co-reactant for 10 s. optB88-vdW is close kin to rev-vdW-DF2, and RPBE has no dispersion, which can give a molecule a false barrier to landing. The model has only the film's own surface and buries free carbon only where a quantity says so, so it can miss the decomposition that ends a real window. It assumes that by-products never return, so that an uphill cycle can run, that a dose of Si or B limits itself, and that just one layer of a compound film can react in a cycle, and mixes freely. It also assumes that H and a co-reactant's own species don't crowd the precursor's, though in DFT's layers they do. Many windows rest on that, so a note gives rev-vdW-DF2's value with shared crowding where it differs. Each cycle has its own list of steps, whose choice can change a carbon-bearing precursor's growth hundreds of times, and decide whether there is any. A full layer can jam, since a step's products need their whole size in it, which can give a false lack of growth. Growth can be very sensitive to those sizes: making one residue 7% smaller cut one cycle's a hundredfold, and giving fragments that differ only in H their own sizes, in place of one, moved some onsets by over 200 K, in several functionals alike. Growth counts as the film's where it's near its composition, the precursor doesn't go on depositing with its residues, and no one foreign solid stays favoured, with over one atom a nm² of its foreign elements on the face, through all the doses (in unlimited growth, the precursor's) of the last cycle, or of most of the last ones where they swing. One usually is after some dose, so a real film may be impure. Growth doesn't count as self-limited where a longer dose of the precursor, or of a co-reactant with Al or Zn, was found to raise the deposit steeply, to several layers. All four functionals put every checked deposition from a halide, a carbonyl or RuO4 too far uphill, by about half of its enthalpy's mean size, so a lack of growth, or etching, may be false even where they agree. This model missed our pass mark against published processes (70% of each outcome right, and temperatures within 50 K, better than guessing their median and 75% in order). So did an earlier version, whose cases guided its changes. It ran at its own doses, on flat faces, and is fitted to no case, but wasn't built blind to any. Growth counted, self-limited or not, at any temperature that the paper tried, unless one foreign solid stayed favoured. The figures are rev-vdW-DF2's. Its new cases are too few for a pass. Of 6 processes that grew the metal, it grew it in 3, but all of those are just old cases with one more dose. In 6 that grew an oxide or a nitride, it grew no metal, but nothing else either. For 7 precursors, its temperatures of decomposition were a mean 219 K from the published ones (42% of the absolute temperature; +162 K with its sign), or 120 K (23%; +40 K) if their carbon can become graphite, against 85 K for guessing their median. Many of the published ones are only upper bounds, and one is disputed. On the old cases, which are no test of the changes, it grew the metal in 19 of the 24 that did (RPBE in 4, and rev-vdW-DF2 in 2 if every adsorbate crowds every other), and wrongly in 3 of the 11 that didn't. It was off by 78 K (16%; +58 K) in 18 lowest reported temperatures of growth, against 47 K for guessing, and by 267 K (50%; +255 K) in 8 of decomposition, or 126 K (24%; +37 K) with graphite, against 86 K. Temperatures outside 50 to 650 °C count as those ends, and without graphite 9 of the 15 precursors didn't decompose below 650 °C. Most of the processes that grew the metal burn the ligands of Ru, Rh or Ir, and none confirms the model's growth from a chloride, or of a silicide or an aluminide. The model also missed our pass mark on published processes for Co, Cu, Ni, Pt, W and four nitrides, with no silicide or aluminide among them. They were listed beforehand, but the model was then changed after runs on closely related cycles, and a few weren't calculated. In rev-vdW-DF2 it grew the metal in 13 of 15 that did (7 if every adsorbate crowds every other, and 4 in RPBE), though two of those were only a Cu precursor's own decomposition. The count stayed at 13 until more of nitrogen's steps were added, which made it 14, but that came after these results had been seen, so the gain is no test. It grew the metal in just 2 of 12 more that had been set aside as poorer tests. It grew a conducting nitride in 2 of 10 that did, and only from 450 °C. Of 28 that gave an oxide, another nitride or nothing, it wrongly grew the conductor in 11 (4 with that crowding), and nothing in 14. With O₂ or O₃ as the only co-reactant, all 12 processes of Co, Cu, Ni and W really gave oxides, but it gave the metal in 7. It was off by a mean 122 K (23% of the absolute temperature; +89 K with its sign) in 11 lowest reported temperatures of growth, most of all on the nitrides, against 79 K for guessing their median. In 11 temperatures of decomposition, many only bounds and none on Cu or Ni, it was off by 264 K (51%; +264 K), or 135 K (26%; +84 K) with graphite, against 66 K. Those figures count as 650 °C the 2 that didn't grow below that, and the 7 that didn't decompose (1 with graphite)."], "members": [{"member": "Cu(P(CH3)3)(acac)", "note": "Perhaps lower in rev-vdW-DF2, r²SCAN+rVV10, optB88-vdW and RPBE. As the precursor lands, a ligand already lets go of much of its hold on the metal, so its binding includes that, and its first barriers aren't those of the whole molecule. Whether a search finds such a form is partly chance, and can make similar precursors' binding differ by over 2 eV. The precursor's carbon has no sink in the model's main runs, so any that stays shuts the face, and limits the growth by assumption. A lack of deposition by the precursor alone, or a window's upper end, is therefore no sign that it's stable. In the other limit, if its carbon can also become graphite with no barrier, which may be too easy, the precursor alone still stops up to 650 °C in rev-vdW-DF2. Other residues, or fragments that don't reach bare C, can still shut the face, so that is no sign of stability either. Near or below the simulated amounts of O*, DFT's layers rebuild the face or react, so their saturation is unsure, and a real face may go on reacting.", "rev-vdW-DF2": 323.0, "r²SCAN+rVV10": 323.0, "optB88-vdW": 323.0, "RPBE": 323.0}, {"member": "Cu(P(CH3)3)Cp", "note": "As the precursor lands, a ligand already lets go of much of its hold on the metal, so its binding includes that, and its first barriers aren't those of the whole molecule. Whether a search finds such a form is partly chance, and can make similar precursors' binding differ by over 2 eV. The precursor's carbon has no sink in the model's main runs, so any that stays shuts the face, and limits the growth by assumption. A lack of deposition by the precursor alone, or a window's upper end, is therefore no sign that it's stable. In the other limit, if its carbon can also become graphite with no barrier, which may be too easy, the precursor alone first goes on depositing at 325 °C in rev-vdW-DF2. Only bare C atoms and chains become graphite, so any other fragments can jam the face, and delay that by over 100 K. Near or below the simulated amounts of Cu* and C2H5*, DFT's layers rebuild the face or react, so their saturation is unsure, and a real face may go on reacting.", "rev-vdW-DF2": 448.0, "r²SCAN+rVV10": 398.0, "optB88-vdW": 448.0, "RPBE": 523.0}, {"member": "Cu(acac)2", "note": "Perhaps lower in rev-vdW-DF2, r²SCAN+rVV10, optB88-vdW and RPBE. As the precursor lands, a ligand already lets go of much of its hold on the metal, so its binding includes that, and its first barriers aren't those of the whole molecule. Whether a search finds such a form is partly chance, and can make similar precursors' binding differ by over 2 eV. The precursor's carbon has no sink in the model's main runs, so any that stays shuts the face, and limits the growth by assumption. A lack of deposition by the precursor alone, or a window's upper end, is therefore no sign that it's stable. In the other limit, if its carbon can also become graphite with no barrier, which may be too easy, the precursor alone still stops up to 650 °C in rev-vdW-DF2. Other residues, or fragments that don't reach bare C, can still shut the face, so that is no sign of stability either. Near or below the simulated amounts of O*, DFT's layers rebuild the face or react, so their saturation is unsure, and a real face may go on reacting.", "rev-vdW-DF2": 323.0, "r²SCAN+rVV10": 323.0, "optB88-vdW": 323.0, "RPBE": 323.0}, {"member": "Cu(dmap)2", "note": "Perhaps lower in RPBE. With shared crowding, 398 K. As the precursor lands, a ligand already lets go of much of its hold on the metal, so its binding includes that, and its first barriers aren't those of the whole molecule. Whether a search finds such a form is partly chance, and can make similar precursors' binding differ by over 2 eV. The precursor's carbon has no sink in the model's main runs, so any that stays shuts the face, and limits the growth by assumption. A lack of deposition by the precursor alone, or a window's upper end, is therefore no sign that it's stable. In the other limit, if its carbon can also become graphite with no barrier, which may be too easy, the precursor alone still stops up to 650 °C in rev-vdW-DF2. Other residues, or fragments that don't reach bare C, can still shut the face, so that is no sign of stability either. Near or below the simulated amounts of Cu*, dmap* and O*, DFT's layers rebuild the face or react, so their saturation is unsure, and a real face may go on reacting.", "rev-vdW-DF2": 423.0, "r²SCAN+rVV10": 423.0, "optB88-vdW": 448.0, "RPBE": 323.0}, {"member": "Cu(hfac)(cod)", "note": "Perhaps lower in rev-vdW-DF2, r²SCAN+rVV10, optB88-vdW and RPBE. As the precursor lands, a ligand already lets go of much of its hold on the metal, so its binding includes that, and its first barriers aren't those of the whole molecule. Whether a search finds such a form is partly chance, and can make similar precursors' binding differ by over 2 eV. The precursor's carbon has no sink in the model's main runs, so any that stays shuts the face, and limits the growth by assumption. A lack of deposition by the precursor alone, or a window's upper end, is therefore no sign that it's stable. In the other limit, if its carbon can also become graphite with no barrier, which may be too easy, the precursor alone still stops up to 650 °C in rev-vdW-DF2. Other residues, or fragments that don't reach bare C, can still shut the face, so that is no sign of stability either. Near or below the simulated amounts of F*, DFT's layers rebuild the face or react, so their saturation is unsure, and a real face may go on reacting.", "rev-vdW-DF2": 323.0, "r²SCAN+rVV10": 323.0, "optB88-vdW": 323.0, "RPBE": 323.0}, {"member": "Cu(hfac)(vtms)", "note": "Perhaps lower in rev-vdW-DF2, r²SCAN+rVV10, optB88-vdW and RPBE. The precursor's carbon has no sink in the model's main runs, so any that stays shuts the face, and limits the growth by assumption. A lack of deposition by the precursor alone, or a window's upper end, is therefore no sign that it's stable. In the other limit, if its carbon can also become graphite with no barrier, which may be too easy, the precursor alone still stops up to 650 °C in rev-vdW-DF2. Other residues, or fragments that don't reach bare C, can still shut the face, so that is no sign of stability either. Near or below the simulated amounts of F*, DFT's layers rebuild the face or react, so their saturation is unsure, and a real face may go on reacting.", "rev-vdW-DF2": 323.0, "r²SCAN+rVV10": 323.0, "optB88-vdW": 323.0, "RPBE": 323.0}, {"member": "Cu(hfac)2", "note": "Perhaps lower in rev-vdW-DF2, r²SCAN+rVV10, optB88-vdW and RPBE. As the precursor lands, a ligand already lets go of much of its hold on the metal, so its binding includes that, and its first barriers aren't those of the whole molecule. Whether a search finds such a form is partly chance, and can make similar precursors' binding differ by over 2 eV. The precursor's carbon has no sink in the model's main runs, so any that stays shuts the face, and limits the growth by assumption. A lack of deposition by the precursor alone, or a window's upper end, is therefore no sign that it's stable. In the other limit, if its carbon can also become graphite with no barrier, which may be too easy, the precursor alone still stops up to 650 °C in rev-vdW-DF2. Other residues, or fragments that don't reach bare C, can still shut the face, so that is no sign of stability either. Near or below the simulated amounts of F*, DFT's layers rebuild the face or react, so their saturation is unsure, and a real face may go on reacting.", "rev-vdW-DF2": 323.0, "r²SCAN+rVV10": 323.0, "optB88-vdW": 323.0, "RPBE": 323.0}, {"member": "[Cu(Me-amd)]2", "note": "Perhaps lower in rev-vdW-DF2, r²SCAN+rVV10, optB88-vdW and RPBE. Any metal from the precursor by itself grows at this compound face's rates, though it would soon cover the face, so such growth may be false. As the precursor lands, a ligand already lets go of much of its hold on the metal, so its binding includes that, and its first barriers aren't those of the whole molecule. Whether a search finds such a form is partly chance, and can make similar precursors' binding differ by over 2 eV. The precursor's carbon has no sink in the model's main runs, so any that stays shuts the face, and limits the growth by assumption. A lack of deposition by the precursor alone, or a window's upper end, is therefore no sign that it's stable. In the other limit, if its carbon can also become graphite with no barrier, which may be too easy, the precursor alone first goes on depositing at 625 °C in rev-vdW-DF2. Only bare C atoms and chains become graphite, so any other fragments can jam the face, and delay that by over 100 K. Near or below the simulated amounts of Cu* and N*, DFT's layers rebuild the face or react, so their saturation is unsure, and a real face may go on reacting.", "rev-vdW-DF2": 323.0, "r²SCAN+rVV10": 323.0, "optB88-vdW": 323.0, "RPBE": 323.0}, {"member": "[Cu(iPr-amd)]2", "note": "Perhaps lower in rev-vdW-DF2, r²SCAN+rVV10, optB88-vdW and RPBE. As the precursor lands, a ligand already lets go of much of its hold on the metal, so its binding includes that, and its first barriers aren't those of the whole molecule. Whether a search finds such a form is partly chance, and can make similar precursors' binding differ by over 2 eV. The precursor's carbon has no sink in the model's main runs, so any that stays shuts the face, and limits the growth by assumption. A lack of deposition by the precursor alone, or a window's upper end, is therefore no sign that it's stable. In the other limit, if its carbon can also become graphite with no barrier, which may be too easy, the precursor alone still stops up to 650 °C in rev-vdW-DF2. Other residues, or fragments that don't reach bare C, can still shut the face, so that is no sign of stability either. Near or below the simulated amounts of N*, DFT's layers rebuild the face or react, so their saturation is unsure, and a real face may go on reacting.", "rev-vdW-DF2": 323.0, "r²SCAN+rVV10": 323.0, "optB88-vdW": 323.0, "RPBE": 323.0}], "agreement": {"margin": 25.0, "all methods but RPBE": {"on_each_member's_sign": {"agree": 9, "disagree": 0}, "on_each_pair's_order": {"agree": 14, "disagree": 0, "too_close_to_tell": 22}}, "all methods": {"on_each_member's_sign": {"agree": 9, "disagree": 0}, "on_each_pair's_order": {"agree": 7, "disagree": 0, "too_close_to_tell": 29}}, "r²SCAN+rVV10 against rev-vdW-DF2": {"on_each_member's_sign": {"agree": 9, "disagree": 0}, "on_each_pair's_order": {"agree": 14, "disagree": 0, "too_close_to_tell": 22}, "mean_difference": -5.56, "mean_absolute_difference_as_percent_of_the_mean_size": 1.6, "mean_absolute_difference_in_changes_between_members_as_percent_of_their_mean_size": 25.0}, "optB88-vdW against rev-vdW-DF2": {"on_each_member's_sign": {"agree": 9, "disagree": 0}, "on_each_pair's_order": {"agree": 14, "disagree": 0, "too_close_to_tell": 22}, "mean_difference": 2.78, "mean_absolute_difference_as_percent_of_the_mean_size": 0.8, "mean_absolute_difference_in_changes_between_members_as_percent_of_their_mean_size": 12.5}, "RPBE against rev-vdW-DF2": {"on_each_member's_sign": {"agree": 9, "disagree": 0}, "on_each_pair's_order": {"agree": 7, "disagree": 0, "too_close_to_tell": 29}, "mean_difference": -2.78, "mean_absolute_difference_as_percent_of_the_mean_size": 5.6, "mean_absolute_difference_in_changes_between_members_as_percent_of_their_mean_size": 87.5}}}, {"quantity": "the lowest temperature at which the precursor by itself goes on depositing if its carbon can also become graphite with no barrier, in K", "methods_and_checks": ["Our own mean-field simulations of thermal ALD on one face of the film, every 25 °C from 50 to 650 °C, with rate constants from plane-wave DFT: rev-vdW-DF2's structures and vibrations, and each functional's single points. Doses are 10 Pa of the precursor for 2 s and 100 Pa of each co-reactant for 10 s. optB88-vdW is close kin to rev-vdW-DF2, and RPBE has no dispersion, which can give a molecule a false barrier to landing. The model has only the film's own surface and buries free carbon only where a quantity says so, so it can miss the decomposition that ends a real window. It assumes that by-products never return, so that an uphill cycle can run, that a dose of Si or B limits itself, and that just one layer of a compound film can react in a cycle, and mixes freely. It also assumes that H and a co-reactant's own species don't crowd the precursor's, though in DFT's layers they do. Many windows rest on that, so a note gives rev-vdW-DF2's value with shared crowding where it differs. Each cycle has its own list of steps, whose choice can change a carbon-bearing precursor's growth hundreds of times, and decide whether there is any. A full layer can jam, since a step's products need their whole size in it, which can give a false lack of growth. Growth can be very sensitive to those sizes: making one residue 7% smaller cut one cycle's a hundredfold, and giving fragments that differ only in H their own sizes, in place of one, moved some onsets by over 200 K, in several functionals alike. Growth counts as the film's where it's near its composition, the precursor doesn't go on depositing with its residues, and no one foreign solid stays favoured, with over one atom a nm² of its foreign elements on the face, through all the doses (in unlimited growth, the precursor's) of the last cycle, or of most of the last ones where they swing. One usually is after some dose, so a real film may be impure. Growth doesn't count as self-limited where a longer dose of the precursor, or of a co-reactant with Al or Zn, was found to raise the deposit steeply, to several layers. All four functionals put every checked deposition from a halide, a carbonyl or RuO4 too far uphill, by about half of its enthalpy's mean size, so a lack of growth, or etching, may be false even where they agree. This model missed our pass mark against published processes (70% of each outcome right, and temperatures within 50 K, better than guessing their median and 75% in order). So did an earlier version, whose cases guided its changes. It ran at its own doses, on flat faces, and is fitted to no case, but wasn't built blind to any. Growth counted, self-limited or not, at any temperature that the paper tried, unless one foreign solid stayed favoured. The figures are rev-vdW-DF2's. Its new cases are too few for a pass. Of 6 processes that grew the metal, it grew it in 3, but all of those are just old cases with one more dose. In 6 that grew an oxide or a nitride, it grew no metal, but nothing else either. For 7 precursors, its temperatures of decomposition were a mean 219 K from the published ones (42% of the absolute temperature; +162 K with its sign), or 120 K (23%; +40 K) if their carbon can become graphite, against 85 K for guessing their median. Many of the published ones are only upper bounds, and one is disputed. On the old cases, which are no test of the changes, it grew the metal in 19 of the 24 that did (RPBE in 4, and rev-vdW-DF2 in 2 if every adsorbate crowds every other), and wrongly in 3 of the 11 that didn't. It was off by 78 K (16%; +58 K) in 18 lowest reported temperatures of growth, against 47 K for guessing, and by 267 K (50%; +255 K) in 8 of decomposition, or 126 K (24%; +37 K) with graphite, against 86 K. Temperatures outside 50 to 650 °C count as those ends, and without graphite 9 of the 15 precursors didn't decompose below 650 °C. Most of the processes that grew the metal burn the ligands of Ru, Rh or Ir, and none confirms the model's growth from a chloride, or of a silicide or an aluminide. The model also missed our pass mark on published processes for Co, Cu, Ni, Pt, W and four nitrides, with no silicide or aluminide among them. They were listed beforehand, but the model was then changed after runs on closely related cycles, and a few weren't calculated. In rev-vdW-DF2 it grew the metal in 13 of 15 that did (7 if every adsorbate crowds every other, and 4 in RPBE), though two of those were only a Cu precursor's own decomposition. The count stayed at 13 until more of nitrogen's steps were added, which made it 14, but that came after these results had been seen, so the gain is no test. It grew the metal in just 2 of 12 more that had been set aside as poorer tests. It grew a conducting nitride in 2 of 10 that did, and only from 450 °C. Of 28 that gave an oxide, another nitride or nothing, it wrongly grew the conductor in 11 (4 with that crowding), and nothing in 14. With O₂ or O₃ as the only co-reactant, all 12 processes of Co, Cu, Ni and W really gave oxides, but it gave the metal in 7. It was off by a mean 122 K (23% of the absolute temperature; +89 K with its sign) in 11 lowest reported temperatures of growth, most of all on the nitrides, against 79 K for guessing their median. In 11 temperatures of decomposition, many only bounds and none on Cu or Ni, it was off by 264 K (51%; +264 K), or 135 K (26%; +84 K) with graphite, against 66 K. Those figures count as 650 °C the 2 that didn't grow below that, and the 7 that didn't decompose (1 with graphite)."], "members": [{"member": "Cu(P(CH3)3)(acac)", "note": "No temperature can be given in rev-vdW-DF2, r²SCAN+rVV10, optB88-vdW and RPBE. As the precursor lands, a ligand already lets go of much of its hold on the metal, so its binding includes that, and its first barriers aren't those of the whole molecule. Whether a search finds such a form is partly chance, and can make similar precursors' binding differ by over 2 eV. The precursor's carbon has no sink in the model's main runs, so any that stays shuts the face, and limits the growth by assumption. A lack of deposition by the precursor alone, or a window's upper end, is therefore no sign that it's stable. In the other limit, if its carbon can also become graphite with no barrier, which may be too easy, the precursor alone still stops up to 650 °C in rev-vdW-DF2. Other residues, or fragments that don't reach bare C, can still shut the face, so that is no sign of stability either. Near or below the simulated amounts of O*, DFT's layers rebuild the face or react, so their saturation is unsure, and a real face may go on reacting."}, {"member": "Cu(P(CH3)3)Cp", "note": "With shared crowding, 573 K. As the precursor lands, a ligand already lets go of much of its hold on the metal, so its binding includes that, and its first barriers aren't those of the whole molecule. Whether a search finds such a form is partly chance, and can make similar precursors' binding differ by over 2 eV. The precursor's carbon has no sink in the model's main runs, so any that stays shuts the face, and limits the growth by assumption. A lack of deposition by the precursor alone, or a window's upper end, is therefore no sign that it's stable. In the other limit, if its carbon can also become graphite with no barrier, which may be too easy, the precursor alone first goes on depositing at 325 °C in rev-vdW-DF2. Only bare C atoms and chains become graphite, so any other fragments can jam the face, and delay that by over 100 K. Near or below the simulated amounts of Cu* and C2H5*, DFT's layers rebuild the face or react, so their saturation is unsure, and a real face may go on reacting.", "rev-vdW-DF2": 598.0, "r²SCAN+rVV10": 623.0, "optB88-vdW": 598.0, "RPBE": 673.0}, {"member": "Cu(acac)2", "note": "No temperature can be given in rev-vdW-DF2, r²SCAN+rVV10, optB88-vdW and RPBE. As the precursor lands, a ligand already lets go of much of its hold on the metal, so its binding includes that, and its first barriers aren't those of the whole molecule. Whether a search finds such a form is partly chance, and can make similar precursors' binding differ by over 2 eV. The precursor's carbon has no sink in the model's main runs, so any that stays shuts the face, and limits the growth by assumption. A lack of deposition by the precursor alone, or a window's upper end, is therefore no sign that it's stable. In the other limit, if its carbon can also become graphite with no barrier, which may be too easy, the precursor alone still stops up to 650 °C in rev-vdW-DF2. Other residues, or fragments that don't reach bare C, can still shut the face, so that is no sign of stability either. Near or below the simulated amounts of O*, DFT's layers rebuild the face or react, so their saturation is unsure, and a real face may go on reacting."}, {"member": "Cu(dmap)2", "note": "No temperature can be given in rev-vdW-DF2, r²SCAN+rVV10, optB88-vdW and RPBE. As the precursor lands, a ligand already lets go of much of its hold on the metal, so its binding includes that, and its first barriers aren't those of the whole molecule. Whether a search finds such a form is partly chance, and can make similar precursors' binding differ by over 2 eV. The precursor's carbon has no sink in the model's main runs, so any that stays shuts the face, and limits the growth by assumption. A lack of deposition by the precursor alone, or a window's upper end, is therefore no sign that it's stable. In the other limit, if its carbon can also become graphite with no barrier, which may be too easy, the precursor alone still stops up to 650 °C in rev-vdW-DF2. Other residues, or fragments that don't reach bare C, can still shut the face, so that is no sign of stability either. Near or below the simulated amounts of Cu*, dmap* and O*, DFT's layers rebuild the face or react, so their saturation is unsure, and a real face may go on reacting."}, {"member": "Cu(hfac)(cod)", "note": "No temperature can be given in rev-vdW-DF2, r²SCAN+rVV10, optB88-vdW and RPBE. As the precursor lands, a ligand already lets go of much of its hold on the metal, so its binding includes that, and its first barriers aren't those of the whole molecule. Whether a search finds such a form is partly chance, and can make similar precursors' binding differ by over 2 eV. The precursor's carbon has no sink in the model's main runs, so any that stays shuts the face, and limits the growth by assumption. A lack of deposition by the precursor alone, or a window's upper end, is therefore no sign that it's stable. In the other limit, if its carbon can also become graphite with no barrier, which may be too easy, the precursor alone still stops up to 650 °C in rev-vdW-DF2. Other residues, or fragments that don't reach bare C, can still shut the face, so that is no sign of stability either. Near or below the simulated amounts of F*, DFT's layers rebuild the face or react, so their saturation is unsure, and a real face may go on reacting."}, {"member": "Cu(hfac)(vtms)", "note": "No temperature can be given in rev-vdW-DF2, r²SCAN+rVV10, optB88-vdW and RPBE. The precursor's carbon has no sink in the model's main runs, so any that stays shuts the face, and limits the growth by assumption. A lack of deposition by the precursor alone, or a window's upper end, is therefore no sign that it's stable. In the other limit, if its carbon can also become graphite with no barrier, which may be too easy, the precursor alone still stops up to 650 °C in rev-vdW-DF2. Other residues, or fragments that don't reach bare C, can still shut the face, so that is no sign of stability either. Near or below the simulated amounts of F*, DFT's layers rebuild the face or react, so their saturation is unsure, and a real face may go on reacting."}, {"member": "Cu(hfac)2", "note": "No temperature can be given in rev-vdW-DF2, r²SCAN+rVV10, optB88-vdW and RPBE. As the precursor lands, a ligand already lets go of much of its hold on the metal, so its binding includes that, and its first barriers aren't those of the whole molecule. Whether a search finds such a form is partly chance, and can make similar precursors' binding differ by over 2 eV. The precursor's carbon has no sink in the model's main runs, so any that stays shuts the face, and limits the growth by assumption. A lack of deposition by the precursor alone, or a window's upper end, is therefore no sign that it's stable. In the other limit, if its carbon can also become graphite with no barrier, which may be too easy, the precursor alone still stops up to 650 °C in rev-vdW-DF2. Other residues, or fragments that don't reach bare C, can still shut the face, so that is no sign of stability either. Near or below the simulated amounts of F*, DFT's layers rebuild the face or react, so their saturation is unsure, and a real face may go on reacting."}, {"member": "[Cu(Me-amd)]2", "note": "No temperature can be given in r²SCAN+rVV10, optB88-vdW and RPBE. With shared crowding, none. Any metal from the precursor by itself grows at this compound face's rates, though it would soon cover the face, so such growth may be false. As the precursor lands, a ligand already lets go of much of its hold on the metal, so its binding includes that, and its first barriers aren't those of the whole molecule. Whether a search finds such a form is partly chance, and can make similar precursors' binding differ by over 2 eV. The precursor's carbon has no sink in the model's main runs, so any that stays shuts the face, and limits the growth by assumption. A lack of deposition by the precursor alone, or a window's upper end, is therefore no sign that it's stable. In the other limit, if its carbon can also become graphite with no barrier, which may be too easy, the precursor alone first goes on depositing at 625 °C in rev-vdW-DF2. Only bare C atoms and chains become graphite, so any other fragments can jam the face, and delay that by over 100 K. Near or below the simulated amounts of Cu* and N*, DFT's layers rebuild the face or react, so their saturation is unsure, and a real face may go on reacting.", "rev-vdW-DF2": 898.0}, {"member": "[Cu(iPr-amd)]2", "note": "No temperature can be given in rev-vdW-DF2, r²SCAN+rVV10, optB88-vdW and RPBE. As the precursor lands, a ligand already lets go of much of its hold on the metal, so its binding includes that, and its first barriers aren't those of the whole molecule. Whether a search finds such a form is partly chance, and can make similar precursors' binding differ by over 2 eV. The precursor's carbon has no sink in the model's main runs, so any that stays shuts the face, and limits the growth by assumption. A lack of deposition by the precursor alone, or a window's upper end, is therefore no sign that it's stable. In the other limit, if its carbon can also become graphite with no barrier, which may be too easy, the precursor alone still stops up to 650 °C in rev-vdW-DF2. Other residues, or fragments that don't reach bare C, can still shut the face, so that is no sign of stability either. Near or below the simulated amounts of N*, DFT's layers rebuild the face or react, so their saturation is unsure, and a real face may go on reacting."}]}, {"quantity": "the width of the film's window of self-limited growth up to 400 °C, in K (25 for each temperature in it)", "methods_and_checks": ["Our own mean-field simulations of thermal ALD on one face of the film, every 25 °C from 50 to 650 °C, with rate constants from plane-wave DFT: rev-vdW-DF2's structures and vibrations, and each functional's single points. Doses are 10 Pa of the precursor for 2 s and 100 Pa of each co-reactant for 10 s. optB88-vdW is close kin to rev-vdW-DF2, and RPBE has no dispersion, which can give a molecule a false barrier to landing. The model has only the film's own surface and buries free carbon only where a quantity says so, so it can miss the decomposition that ends a real window. It assumes that by-products never return, so that an uphill cycle can run, that a dose of Si or B limits itself, and that just one layer of a compound film can react in a cycle, and mixes freely. It also assumes that H and a co-reactant's own species don't crowd the precursor's, though in DFT's layers they do. Many windows rest on that, so a note gives rev-vdW-DF2's value with shared crowding where it differs. Each cycle has its own list of steps, whose choice can change a carbon-bearing precursor's growth hundreds of times, and decide whether there is any. A full layer can jam, since a step's products need their whole size in it, which can give a false lack of growth. Growth can be very sensitive to those sizes: making one residue 7% smaller cut one cycle's a hundredfold, and giving fragments that differ only in H their own sizes, in place of one, moved some onsets by over 200 K, in several functionals alike. Growth counts as the film's where it's near its composition, the precursor doesn't go on depositing with its residues, and no one foreign solid stays favoured, with over one atom a nm² of its foreign elements on the face, through all the doses (in unlimited growth, the precursor's) of the last cycle, or of most of the last ones where they swing. One usually is after some dose, so a real film may be impure. Growth doesn't count as self-limited where a longer dose of the precursor, or of a co-reactant with Al or Zn, was found to raise the deposit steeply, to several layers. All four functionals put every checked deposition from a halide, a carbonyl or RuO4 too far uphill, by about half of its enthalpy's mean size, so a lack of growth, or etching, may be false even where they agree. This model missed our pass mark against published processes (70% of each outcome right, and temperatures within 50 K, better than guessing their median and 75% in order). So did an earlier version, whose cases guided its changes. It ran at its own doses, on flat faces, and is fitted to no case, but wasn't built blind to any. Growth counted, self-limited or not, at any temperature that the paper tried, unless one foreign solid stayed favoured. The figures are rev-vdW-DF2's. Its new cases are too few for a pass. Of 6 processes that grew the metal, it grew it in 3, but all of those are just old cases with one more dose. In 6 that grew an oxide or a nitride, it grew no metal, but nothing else either. For 7 precursors, its temperatures of decomposition were a mean 219 K from the published ones (42% of the absolute temperature; +162 K with its sign), or 120 K (23%; +40 K) if their carbon can become graphite, against 85 K for guessing their median. Many of the published ones are only upper bounds, and one is disputed. On the old cases, which are no test of the changes, it grew the metal in 19 of the 24 that did (RPBE in 4, and rev-vdW-DF2 in 2 if every adsorbate crowds every other), and wrongly in 3 of the 11 that didn't. It was off by 78 K (16%; +58 K) in 18 lowest reported temperatures of growth, against 47 K for guessing, and by 267 K (50%; +255 K) in 8 of decomposition, or 126 K (24%; +37 K) with graphite, against 86 K. Temperatures outside 50 to 650 °C count as those ends, and without graphite 9 of the 15 precursors didn't decompose below 650 °C. Most of the processes that grew the metal burn the ligands of Ru, Rh or Ir, and none confirms the model's growth from a chloride, or of a silicide or an aluminide. The model also missed our pass mark on published processes for Co, Cu, Ni, Pt, W and four nitrides, with no silicide or aluminide among them. They were listed beforehand, but the model was then changed after runs on closely related cycles, and a few weren't calculated. In rev-vdW-DF2 it grew the metal in 13 of 15 that did (7 if every adsorbate crowds every other, and 4 in RPBE), though two of those were only a Cu precursor's own decomposition. The count stayed at 13 until more of nitrogen's steps were added, which made it 14, but that came after these results had been seen, so the gain is no test. It grew the metal in just 2 of 12 more that had been set aside as poorer tests. It grew a conducting nitride in 2 of 10 that did, and only from 450 °C. Of 28 that gave an oxide, another nitride or nothing, it wrongly grew the conductor in 11 (4 with that crowding), and nothing in 14. With O₂ or O₃ as the only co-reactant, all 12 processes of Co, Cu, Ni and W really gave oxides, but it gave the metal in 7. It was off by a mean 122 K (23% of the absolute temperature; +89 K with its sign) in 11 lowest reported temperatures of growth, most of all on the nitrides, against 79 K for guessing their median. In 11 temperatures of decomposition, many only bounds and none on Cu or Ni, it was off by 264 K (51%; +264 K), or 135 K (26%; +84 K) with graphite, against 66 K. Those figures count as 650 °C the 2 that didn't grow below that, and the 7 that didn't decompose (1 with graphite)."], "members": [{"member": "Cu(P(CH3)3)(acac)", "note": "As the precursor lands, a ligand already lets go of much of its hold on the metal, so its binding includes that, and its first barriers aren't those of the whole molecule. Whether a search finds such a form is partly chance, and can make similar precursors' binding differ by over 2 eV. The precursor's carbon has no sink in the model's main runs, so any that stays shuts the face, and limits the growth by assumption. A lack of deposition by the precursor alone, or a window's upper end, is therefore no sign that it's stable. In the other limit, if its carbon can also become graphite with no barrier, which may be too easy, the precursor alone still stops up to 650 °C in rev-vdW-DF2. Other residues, or fragments that don't reach bare C, can still shut the face, so that is no sign of stability either. Near or below the simulated amounts of O*, DFT's layers rebuild the face or react, so their saturation is unsure, and a real face may go on reacting.", "rev-vdW-DF2": 0.0, "r²SCAN+rVV10": 0.0, "optB88-vdW": 0.0, "RPBE": 0.0}, {"member": "Cu(P(CH3)3)Cp", "note": "As the precursor lands, a ligand already lets go of much of its hold on the metal, so its binding includes that, and its first barriers aren't those of the whole molecule. Whether a search finds such a form is partly chance, and can make similar precursors' binding differ by over 2 eV. The precursor's carbon has no sink in the model's main runs, so any that stays shuts the face, and limits the growth by assumption. A lack of deposition by the precursor alone, or a window's upper end, is therefore no sign that it's stable. In the other limit, if its carbon can also become graphite with no barrier, which may be too easy, the precursor alone first goes on depositing at 325 °C in rev-vdW-DF2. Only bare C atoms and chains become graphite, so any other fragments can jam the face, and delay that by over 100 K. At 375 to 400 °C in optB88-vdW the cycles don't settle, but swing, and their mean is given. Such swings need the model's uniform layer, and may not be real. In rev-vdW-DF2 at 275 and 350 to 400 °C a dose converts or removes nearly all of the main solid in the one layer within reach, so with a deeper reach it might go on. Near or below the simulated amounts of Cu* and C2H5*, DFT's layers rebuild the face or react, so their saturation is unsure, and a real face may go on reacting.", "rev-vdW-DF2": 0.0, "r²SCAN+rVV10": 0.0, "optB88-vdW": 0.0, "RPBE": 0.0}, {"member": "Cu(acac)2", "note": "As the precursor lands, a ligand already lets go of much of its hold on the metal, so its binding includes that, and its first barriers aren't those of the whole molecule. Whether a search finds such a form is partly chance, and can make similar precursors' binding differ by over 2 eV. The precursor's carbon has no sink in the model's main runs, so any that stays shuts the face, and limits the growth by assumption. A lack of deposition by the precursor alone, or a window's upper end, is therefore no sign that it's stable. In the other limit, if its carbon can also become graphite with no barrier, which may be too easy, the precursor alone still stops up to 650 °C in rev-vdW-DF2. Other residues, or fragments that don't reach bare C, can still shut the face, so that is no sign of stability either. Near or below the simulated amounts of O*, DFT's layers rebuild the face or react, so their saturation is unsure, and a real face may go on reacting.", "rev-vdW-DF2": 0.0, "r²SCAN+rVV10": 0.0, "optB88-vdW": 0.0, "RPBE": 0.0}, {"member": "Cu(dmap)2", "note": "As the precursor lands, a ligand already lets go of much of its hold on the metal, so its binding includes that, and its first barriers aren't those of the whole molecule. Whether a search finds such a form is partly chance, and can make similar precursors' binding differ by over 2 eV. The precursor's carbon has no sink in the model's main runs, so any that stays shuts the face, and limits the growth by assumption. A lack of deposition by the precursor alone, or a window's upper end, is therefore no sign that it's stable. In the other limit, if its carbon can also become graphite with no barrier, which may be too easy, the precursor alone still stops up to 650 °C in rev-vdW-DF2. Other residues, or fragments that don't reach bare C, can still shut the face, so that is no sign of stability either. Near or below the simulated amounts of Cu*, dmap* and O*, DFT's layers rebuild the face or react, so their saturation is unsure, and a real face may go on reacting.", "rev-vdW-DF2": 0.0, "r²SCAN+rVV10": 0.0, "optB88-vdW": 0.0, "RPBE": 0.0}, {"member": "Cu(hfac)(cod)", "note": "As the precursor lands, a ligand already lets go of much of its hold on the metal, so its binding includes that, and its first barriers aren't those of the whole molecule. Whether a search finds such a form is partly chance, and can make similar precursors' binding differ by over 2 eV. The precursor's carbon has no sink in the model's main runs, so any that stays shuts the face, and limits the growth by assumption. A lack of deposition by the precursor alone, or a window's upper end, is therefore no sign that it's stable. In the other limit, if its carbon can also become graphite with no barrier, which may be too easy, the precursor alone still stops up to 650 °C in rev-vdW-DF2. Other residues, or fragments that don't reach bare C, can still shut the face, so that is no sign of stability either. Near or below the simulated amounts of F*, DFT's layers rebuild the face or react, so their saturation is unsure, and a real face may go on reacting.", "rev-vdW-DF2": 0.0, "r²SCAN+rVV10": 0.0, "optB88-vdW": 0.0, "RPBE": 0.0}, {"member": "Cu(hfac)(vtms)", "note": "The precursor's carbon has no sink in the model's main runs, so any that stays shuts the face, and limits the growth by assumption. A lack of deposition by the precursor alone, or a window's upper end, is therefore no sign that it's stable. In the other limit, if its carbon can also become graphite with no barrier, which may be too easy, the precursor alone still stops up to 650 °C in rev-vdW-DF2. Other residues, or fragments that don't reach bare C, can still shut the face, so that is no sign of stability either. Near or below the simulated amounts of F*, DFT's layers rebuild the face or react, so their saturation is unsure, and a real face may go on reacting.", "rev-vdW-DF2": 0.0, "r²SCAN+rVV10": 0.0, "optB88-vdW": 0.0, "RPBE": 0.0}, {"member": "Cu(hfac)2", "note": "As the precursor lands, a ligand already lets go of much of its hold on the metal, so its binding includes that, and its first barriers aren't those of the whole molecule. Whether a search finds such a form is partly chance, and can make similar precursors' binding differ by over 2 eV. The precursor's carbon has no sink in the model's main runs, so any that stays shuts the face, and limits the growth by assumption. A lack of deposition by the precursor alone, or a window's upper end, is therefore no sign that it's stable. In the other limit, if its carbon can also become graphite with no barrier, which may be too easy, the precursor alone still stops up to 650 °C in rev-vdW-DF2. Other residues, or fragments that don't reach bare C, can still shut the face, so that is no sign of stability either. Near or below the simulated amounts of F*, DFT's layers rebuild the face or react, so their saturation is unsure, and a real face may go on reacting.", "rev-vdW-DF2": 0.0, "r²SCAN+rVV10": 0.0, "optB88-vdW": 0.0, "RPBE": 0.0}, {"member": "[Cu(Me-amd)]2", "note": "Any metal from the precursor by itself grows at this compound face's rates, though it would soon cover the face, so such growth may be false. As the precursor lands, a ligand already lets go of much of its hold on the metal, so its binding includes that, and its first barriers aren't those of the whole molecule. Whether a search finds such a form is partly chance, and can make similar precursors' binding differ by over 2 eV. The precursor's carbon has no sink in the model's main runs, so any that stays shuts the face, and limits the growth by assumption. A lack of deposition by the precursor alone, or a window's upper end, is therefore no sign that it's stable. In the other limit, if its carbon can also become graphite with no barrier, which may be too easy, the precursor alone first goes on depositing at 625 °C in rev-vdW-DF2. Only bare C atoms and chains become graphite, so any other fragments can jam the face, and delay that by over 100 K. Near or below the simulated amounts of Cu* and N*, DFT's layers rebuild the face or react, so their saturation is unsure, and a real face may go on reacting.", "rev-vdW-DF2": 0.0, "r²SCAN+rVV10": 0.0, "optB88-vdW": 0.0, "RPBE": 0.0}, {"member": "[Cu(iPr-amd)]2", "note": "As the precursor lands, a ligand already lets go of much of its hold on the metal, so its binding includes that, and its first barriers aren't those of the whole molecule. Whether a search finds such a form is partly chance, and can make similar precursors' binding differ by over 2 eV. The precursor's carbon has no sink in the model's main runs, so any that stays shuts the face, and limits the growth by assumption. A lack of deposition by the precursor alone, or a window's upper end, is therefore no sign that it's stable. In the other limit, if its carbon can also become graphite with no barrier, which may be too easy, the precursor alone still stops up to 650 °C in rev-vdW-DF2. Other residues, or fragments that don't reach bare C, can still shut the face, so that is no sign of stability either. At 275 °C in optB88-vdW the cycles don't settle, but swing, and their mean is given. Such swings need the model's uniform layer, and may not be real. Near or below the simulated amounts of N*, DFT's layers rebuild the face or react, so their saturation is unsure, and a real face may go on reacting.", "rev-vdW-DF2": 0.0, "r²SCAN+rVV10": 0.0, "optB88-vdW": 0.0, "RPBE": 0.0}, {"member": "[CuCl]3", "note": "For this halide the functionals may err downhill. rev-vdW-DF2's enthalpy of 1/4 [CuCl]4(g) → Cu(s) + 1/2 Cl2(g) at 25 °C is 0.72 eV, 28% under ωB97M-V's 1.00 (which uses the metal's measured sublimation), and optB88-vdW's is near it. So their growth, above all by the precursor alone, may be false or begin too cold. Any metal from the precursor by itself grows at this compound face's rates, though it would soon cover the face, so such growth may be false. In rev-vdW-DF2 CuCl's dose is over 10,000 times its vapour pressure at 50 °C, so it would probably just condense there. The model doesn't let it, so any growth there may be false. Growth counts as self-limited at 250 °C in rev-vdW-DF2, though it's unlimited at a lower temperature. Only thresholds tell the two apart, so it may still rise in step with the dose. At 225, 275 and 350 °C in rev-vdW-DF2; 200 °C in optB88-vdW the cycles don't settle, but swing, and their mean is given. Such swings need the model's uniform layer, and may not be real. In rev-vdW-DF2 at 175 to 400 °C a dose converts or removes nearly all of the main solid in the one layer within reach, so with a deeper reach it might go on. Near or below the simulated amounts of Cu*, C2H5*, CH* and Cl*, DFT's layers rebuild the face or react, so their saturation is unsure, and a real face may go on reacting.", "rev-vdW-DF2": 0.0, "r²SCAN+rVV10": 0.0, "optB88-vdW": 0.0, "RPBE": 0.0}, {"member": "[CuI]3", "note": "For this halide the functionals may err downhill. rev-vdW-DF2's enthalpy of 1/4 [CuI]4(g) → Cu(s) + 1/2 I2(g) at 25 °C is 0.16 eV, 62% under ωB97M-V's 0.42 (which uses the metal's measured sublimation), and optB88-vdW's is near it. So their growth, above all by the precursor alone, may be false or begin too cold. Any metal from the precursor by itself grows at this compound face's rates, though it would soon cover the face, so such growth may be false. In RPBE the equations couldn't be integrated at some temperatures up to 400 °C, which count as giving no growth. In rev-vdW-DF2 CuI's dose is over 10,000 times its vapour pressure at 50 to 175 °C, so it would probably just condense there. The model doesn't let it, so any growth there may be false. At 200 to 225 °C in optB88-vdW the cycles don't settle, but swing, and their mean is given. Such swings need the model's uniform layer, and may not be real. In rev-vdW-DF2 at 175 to 200 °C a dose converts or removes nearly all of the main solid in the one layer within reach, so with a deeper reach it might go on. Near or below the simulated amounts of Cu*, C2H5* and CH*, DFT's layers rebuild the face or react, so their saturation is unsure, and a real face may go on reacting.", "rev-vdW-DF2": 0.0, "r²SCAN+rVV10": 0.0, "optB88-vdW": 0.0, "RPBE": 0.0}], "agreement": {"margin": 25.0, "all methods but RPBE": {"on_each_member's_sign": {"agree": 0, "disagree": 0, "too_close_to_tell": 11}, "on_each_pair's_order": {"agree": 0, "disagree": 0, "too_close_to_tell": 55}}, "all methods": {"on_each_member's_sign": {"agree": 0, "disagree": 0, "too_close_to_tell": 11}, "on_each_pair's_order": {"agree": 0, "disagree": 0, "too_close_to_tell": 55}}, "r²SCAN+rVV10 against rev-vdW-DF2": {"on_each_member's_sign": {"agree": 0, "disagree": 0, "too_close_to_tell": 11}, "on_each_pair's_order": {"agree": 0, "disagree": 0, "too_close_to_tell": 55}, "mean_difference": 0.0, "mean_absolute_difference_as_percent_of_the_mean_size": null, "mean_absolute_difference_in_changes_between_members_as_percent_of_their_mean_size": null}, "optB88-vdW against rev-vdW-DF2": {"on_each_member's_sign": {"agree": 0, "disagree": 0, "too_close_to_tell": 11}, "on_each_pair's_order": {"agree": 0, "disagree": 0, "too_close_to_tell": 55}, "mean_difference": 0.0, "mean_absolute_difference_as_percent_of_the_mean_size": null, "mean_absolute_difference_in_changes_between_members_as_percent_of_their_mean_size": null}, "RPBE against rev-vdW-DF2": {"on_each_member's_sign": {"agree": 0, "disagree": 0, "too_close_to_tell": 11}, "on_each_pair's_order": {"agree": 0, "disagree": 0, "too_close_to_tell": 55}, "mean_difference": 0.0, "mean_absolute_difference_as_percent_of_the_mean_size": null, "mean_absolute_difference_in_changes_between_members_as_percent_of_their_mean_size": null}}}]}